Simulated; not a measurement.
{"series": "Adsorption of the compounds SiX4 on hydroxylated β-Ga₂O₃(010), with 5.8 terminal OH and 5.8 bridging OH per nm²", "what_changes": "the ligands", "about": "These values are gathered from the members' own records, and the series may have further members that aren't given here. A pair of members is compared in the methods that have both. The methods disagree on it if two put it in opposite orders, each by more than any stated margin, and it's otherwise too close to tell if one is within that margin. Signs are counted likewise. A percentage is null where the mean size is within the margin. Agreement between methods doesn't show that they're right.", "quantities": [{"quantity": "adsorption energy, in eV", "methods_and_checks": ["Plane-wave PAW DFT, with one adsorbate in a periodic slab's cell. A learned potential proposed the poses, r²SCAN+rVV10 relaxed the best, and the other functionals took its lowest structure, which they relaxed again on metals and left as it was elsewhere, so another form may be lower in them. Each value is for the lowest structure found in which the adsorbate stays whole, counted from the clean slab and the free adsorbate, and is negative for binding. A member that reacted in every start, or in effect in its lowest structure, is missing. Reactions weren't searched for and no barrier was calculated, so a member with no remark on a lower product may be only metastable too. Members can also differ in their cell, as each one's coverage shows, and unlike surfaces in their slab's thickness and in how fully they're ended."], "members": [{"member": "SiH4", "note": "0.7 per nm²; no bond to the surface; counted from a metastable form of the clean slab; its class is unchecked against measurements", "r²SCAN+rVV10": -0.35, "rev-vdW-DF2": -0.26, "RPBE-D3": -0.27, "HSE06-D3": -0.37, "ωB97M-V": -0.37}, {"member": "SiF4", "note": "0.7 per nm²; Si bonded to the surface's O at 1.76 Å, hydrogen-bonded, with 2 O–H bonds of the slab opened; counted from a metastable form of the clean slab; its class is unchecked against measurements", "r²SCAN+rVV10": -2.17, "rev-vdW-DF2": -1.68, "RPBE-D3": -1.25, "HSE06-D3": -1.92, "ωB97M-V": -2.08}, {"member": "SiCl4", "note": "0.7 per nm²; Si bonded to the surface's O at 1.75 Å, hydrogen-bonded, with 2 O–H bonds of the slab opened; counted from a metastable form of the clean slab; the search also met a lower product of a reaction, at -2.00 eV in r²SCAN+rVV10; its class is unchecked against measurements", "r²SCAN+rVV10": -1.2, "rev-vdW-DF2": -0.85, "RPBE-D3": -0.45, "HSE06-D3": -1.32, "ωB97M-V": -1.22}, {"member": "SiMe4", "note": "0.7 per nm²; no bond to the surface; counted from a metastable form of the clean slab; its class is unchecked against measurements", "r²SCAN+rVV10": -0.52, "rev-vdW-DF2": -0.42, "RPBE-D3": -0.5, "HSE06-D3": -0.54, "ωB97M-V": -0.54}, {"member": "Si(OEt)4", "note": "0.7 per nm²; O partly bonded to the surface's Ga at 2.57 Å, hydrogen-bonded; counted from a metastable form of the clean slab; its class is unchecked against measurements", "r²SCAN+rVV10": -1.18, "rev-vdW-DF2": -0.91, "RPBE-D3": -0.96, "HSE06-D3": -1.07, "ωB97M-V": -1.23}], "agreement": {"margin": 0.05, "all methods": {"on_each_member's_sign": {"agree": 5, "disagree": 0}, "on_each_pair's_order": {"agree": 8, "disagree": 1, "too_close_to_tell": 1}}, "rev-vdW-DF2 against r²SCAN+rVV10": {"on_each_member's_sign": {"agree": 5, "disagree": 0}, "on_each_pair's_order": {"agree": 9, "disagree": 0, "too_close_to_tell": 1}, "mean_difference": 0.26, "mean_absolute_difference_as_percent_of_the_mean_size": 24.0, "mean_absolute_difference_in_changes_between_members_as_percent_of_their_mean_size": 24.3}, "RPBE-D3 against r²SCAN+rVV10": {"on_each_member's_sign": {"agree": 5, "disagree": 0}, "on_each_pair's_order": {"agree": 8, "disagree": 0, "too_close_to_tell": 2}, "mean_difference": 0.398, "mean_absolute_difference_as_percent_of_the_mean_size": 36.7, "mean_absolute_difference_in_changes_between_members_as_percent_of_their_mean_size": 57.2}, "HSE06-D3 against r²SCAN+rVV10": {"on_each_member's_sign": {"agree": 5, "disagree": 0}, "on_each_pair's_order": {"agree": 9, "disagree": 0, "too_close_to_tell": 1}, "mean_difference": 0.04, "mean_absolute_difference_as_percent_of_the_mean_size": 9.6, "mean_absolute_difference_in_changes_between_members_as_percent_of_their_mean_size": 20.1}, "ωB97M-V against r²SCAN+rVV10": {"on_each_member's_sign": {"agree": 5, "disagree": 0}, "on_each_pair's_order": {"agree": 9, "disagree": 0, "too_close_to_tell": 1}, "mean_difference": -0.004, "mean_absolute_difference_as_percent_of_the_mean_size": 3.7, "mean_absolute_difference_in_changes_between_members_as_percent_of_their_mean_size": 6.5}}}]}